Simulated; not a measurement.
{"series": "Ideal strengths of Mn5Si3-type Ti5Si3", "what_changes": "the load", "about": "These values are gathered from the members' own records, and the series may have further members that aren't given here. A pair of members is compared in the methods that have both. The methods disagree on it if two put it in opposite orders, each by more than any stated margin, and it's otherwise too close to tell if one is within that margin. Signs are counted likewise. A percentage is null where the mean size is within the margin. Agreement between methods doesn't show that they're right.", "quantities": [{"quantity": "the peak stress, in GPa", "methods_and_checks": [{"for": ["tension along [0 0 0 1]", "tension along [1 0 -1 0]", "tension along [2 -1 -1 0]"], "about": "The ideal strength is the first peak of the true stress against the engineering strain, along a path that keeps the cell's periodicity and the symmetry that the load leaves. It is an upper bound for a crystal with no defects, and real ones usually fail far below it. Each functional followed its own path in VASP 6.6.1 (a patched build). On the cases calculated so far, the main method missed its check against published measurements, most of them taken from abstracts or at second hand: the limit in tension should be at least the strength of the best whiskers, nanowires and sheets, and was 2.4 times that at the median of 31 axes. But it was over 10% below in 5, mostly fcc metals along [1 1 0], whose measurements are themselves doubtful. Over all, the order was right in 84% of the pairs whose measurements differ by over 30%."}, {"for": ["shear on (0 1 -1 0) along [0 0 0 1]", "shear on (0 1 -1 0) along [2 -1 -1 0]", "shear on (0 1 -1 0) along [2 -1 -1 3]"], "about": "The ideal strength is the first peak of the true stress against the engineering strain, along a path that keeps the cell's periodicity and the symmetry that the load leaves. It is an upper bound for a crystal with no defects, and real ones usually fail far below it. Each functional followed its own path in VASP 6.6.1 (a patched build). On the cases calculated so far, the main method missed its check against published measurements, most of them taken from abstracts or at second hand: a crystal's lowest limit in shear differed from the stress at an indenter's first pop-in by 38% (1.9 GPa) at the median of 22 crystals, and was the higher in 12, and the order was right in 83% of the pairs whose measurements differ by over 30%."}], "members": [{"member": "tension along [0 0 0 1]", "note": "In r²SCAN the path becomes unstable at about 9.8% strain and 19.1 GPa, which is 74% of its highest stress, by a long elastic wave that runs along about (1, 0, 0) in x, y and z and moves the atoms along (0, 0, 1). Beyond that the crystal would leave this path. It may fail there, or turn into a less symmetric form that carries more, which wasn't followed. At the highest stress, r²SCAN has a state with moments of up to 0.3 μB that is 11.0 meV an atom lower. On the same structure its stress is about 23.2 GPa, against 25.8 without spin.", "r2SCAN": 25.8, "PBEsol": 26.1, "RPBE": 22.8}, {"member": "tension along [1 0 -1 0]", "note": "In r²SCAN the path becomes unstable at about 18.4% strain and 28.4 GPa, which is 92% of its highest stress, by a soft phonon at Γ. Beyond that the crystal would leave this path. It may fail there, or turn into a less symmetric form that carries more, which wasn't followed.", "r2SCAN": 31.0, "PBEsol": 29.9, "RPBE": 27.5}, {"member": "tension along [2 -1 -1 0]", "note": "At the highest stress, r²SCAN has a state with moments of up to 0.22 μB that is 0.4 meV an atom lower. On the same structure its stress is about 28.8 GPa, against 28.9 without spin.", "r2SCAN": 28.9, "PBEsol": 28.7, "RPBE": 25.3}, {"member": "shear on (0 1 -1 0) along [0 0 0 1]", "r2SCAN": 18.0, "PBEsol": 17.9, "RPBE": 16.1}, {"member": "shear on (0 1 -1 0) along [2 -1 -1 0]", "note": "At the highest stress, r²SCAN has a state with moments of up to 0.27 μB that is 1.5 meV an atom lower. On the same structure its stress is about 22.2 GPa, against 22.0 without spin.", "r2SCAN": 22.0, "PBEsol": 21.6, "RPBE": 19.5}, {"member": "shear on (0 1 -1 0) along [2 -1 -1 3]", "note": "In r²SCAN the path becomes unstable at about 24.3% strain and 18.3 GPa, which is 100% of its highest stress, by a long elastic wave that runs along about (1, -0.2, 0) in x, y and z and moves the atoms along (0.2, -0.4, 0.9). Beyond that the crystal would leave this path. It may fail there, or turn into a less symmetric form that carries more, which wasn't followed. At the highest stress, r²SCAN has a state with moments of up to 0.17 μB that is 0.4 meV an atom lower. On the same structure its stress is about 18.4 GPa, against 18.4 without spin.", "r2SCAN": 18.4, "PBEsol": 17.8, "RPBE": 16.3}], "agreement": {"margin": 0.2, "all methods": {"on_each_member's_sign": {"agree": 6, "disagree": 0}, "on_each_pair's_order": {"agree": 14, "disagree": 0, "too_close_to_tell": 1}}, "PBEsol against r2SCAN": {"on_each_member's_sign": {"agree": 6, "disagree": 0}, "on_each_pair's_order": {"agree": 14, "disagree": 0, "too_close_to_tell": 1}, "mean_difference": -0.35, "mean_absolute_difference_as_percent_of_the_mean_size": 1.9, "mean_absolute_difference_in_changes_between_members_as_percent_of_their_mean_size": 8.7}, "RPBE against r2SCAN": {"on_each_member's_sign": {"agree": 6, "disagree": 0}, "on_each_pair's_order": {"agree": 14, "disagree": 0, "too_close_to_tell": 1}, "mean_difference": -2.77, "mean_absolute_difference_as_percent_of_the_mean_size": 11.5, "mean_absolute_difference_in_changes_between_members_as_percent_of_their_mean_size": 13.2}}}, {"quantity": "the strain at the peak, in per cent", "methods_and_checks": [{"for": ["tension along [0 0 0 1]", "tension along [1 0 -1 0]", "tension along [2 -1 -1 0]"], "about": "The ideal strength is the first peak of the true stress against the engineering strain, along a path that keeps the cell's periodicity and the symmetry that the load leaves. It is an upper bound for a crystal with no defects, and real ones usually fail far below it. Each functional followed its own path in VASP 6.6.1 (a patched build). On the cases calculated so far, the main method missed its check against published measurements, most of them taken from abstracts or at second hand: the limit in tension should be at least the strength of the best whiskers, nanowires and sheets, and was 2.4 times that at the median of 31 axes. But it was over 10% below in 5, mostly fcc metals along [1 1 0], whose measurements are themselves doubtful. Over all, the order was right in 84% of the pairs whose measurements differ by over 30%."}, {"for": ["shear on (0 1 -1 0) along [0 0 0 1]", "shear on (0 1 -1 0) along [2 -1 -1 0]", "shear on (0 1 -1 0) along [2 -1 -1 3]"], "about": "The ideal strength is the first peak of the true stress against the engineering strain, along a path that keeps the cell's periodicity and the symmetry that the load leaves. It is an upper bound for a crystal with no defects, and real ones usually fail far below it. Each functional followed its own path in VASP 6.6.1 (a patched build). On the cases calculated so far, the main method missed its check against published measurements, most of them taken from abstracts or at second hand: a crystal's lowest limit in shear differed from the stress at an indenter's first pop-in by 38% (1.9 GPa) at the median of 22 crystals, and was the higher in 12, and the order was right in 83% of the pairs whose measurements differ by over 30%."}], "members": [{"member": "tension along [0 0 0 1]", "note": "In r²SCAN the path becomes unstable at about 9.8% strain and 19.1 GPa, which is 74% of its highest stress, by a long elastic wave that runs along about (1, 0, 0) in x, y and z and moves the atoms along (0, 0, 1). Beyond that the crystal would leave this path. It may fail there, or turn into a less symmetric form that carries more, which wasn't followed. At the highest stress, r²SCAN has a state with moments of up to 0.3 μB that is 11.0 meV an atom lower. On the same structure its stress is about 23.2 GPa, against 25.8 without spin.", "r2SCAN": 22.5, "PBEsol": 22.5, "RPBE": 22.5}, {"member": "tension along [1 0 -1 0]", "note": "In r²SCAN the path becomes unstable at about 18.4% strain and 28.4 GPa, which is 92% of its highest stress, by a soft phonon at Γ. Beyond that the crystal would leave this path. It may fail there, or turn into a less symmetric form that carries more, which wasn't followed.", "r2SCAN": 25.0, "PBEsol": 25.0, "RPBE": 25.0}, {"member": "tension along [2 -1 -1 0]", "note": "At the highest stress, r²SCAN has a state with moments of up to 0.22 μB that is 0.4 meV an atom lower. On the same structure its stress is about 28.8 GPa, against 28.9 without spin.", "r2SCAN": 20.0, "PBEsol": 20.0, "RPBE": 20.0}, {"member": "shear on (0 1 -1 0) along [0 0 0 1]", "r2SCAN": 24.5, "PBEsol": 23.2, "RPBE": 23.5}, {"member": "shear on (0 1 -1 0) along [2 -1 -1 0]", "note": "At the highest stress, r²SCAN has a state with moments of up to 0.27 μB that is 1.5 meV an atom lower. On the same structure its stress is about 22.2 GPa, against 22.0 without spin.", "r2SCAN": 28.0, "PBEsol": 28.0, "RPBE": 28.0}, {"member": "shear on (0 1 -1 0) along [2 -1 -1 3]", "note": "In r²SCAN the path becomes unstable at about 24.3% strain and 18.3 GPa, which is 100% of its highest stress, by a long elastic wave that runs along about (1, -0.2, 0) in x, y and z and moves the atoms along (0.2, -0.4, 0.9). Beyond that the crystal would leave this path. It may fail there, or turn into a less symmetric form that carries more, which wasn't followed. At the highest stress, r²SCAN has a state with moments of up to 0.17 μB that is 0.4 meV an atom lower. On the same structure its stress is about 18.4 GPa, against 18.4 without spin.", "r2SCAN": 24.5, "PBEsol": 24.5, "RPBE": 24.5}], "agreement": {"margin": 2.0, "all methods": {"on_each_member's_sign": {"agree": 6, "disagree": 0}, "on_each_pair's_order": {"agree": 10, "disagree": 0, "too_close_to_tell": 5}}, "PBEsol against r2SCAN": {"on_each_member's_sign": {"agree": 6, "disagree": 0}, "on_each_pair's_order": {"agree": 10, "disagree": 0, "too_close_to_tell": 5}, "mean_difference": -0.217, "mean_absolute_difference_as_percent_of_the_mean_size": 0.9, "mean_absolute_difference_in_changes_between_members_as_percent_of_their_mean_size": 13.7}, "RPBE against r2SCAN": {"on_each_member's_sign": {"agree": 6, "disagree": 0}, "on_each_pair's_order": {"agree": 10, "disagree": 0, "too_close_to_tell": 5}, "mean_difference": -0.167, "mean_absolute_difference_as_percent_of_the_mean_size": 0.7, "mean_absolute_difference_in_changes_between_members_as_percent_of_their_mean_size": 10.5}}}]}